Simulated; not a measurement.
{"material": "P2₁/m ZrS₃(001) on P-3m1 ZrS₂(0001)", "family": "junctions of semiconductors and insulators", "design": {"substrate": "ZrS2", "film": "ZrS3", "fit": 1}, "method": "One abrupt interface between two stoichiometric slabs in vacuum, at 0 K, with the film strained to the substrate. Each crystal was relaxed beforehand in r²SCAN+rVV10 in VASP. The learned potential PET-MAD ranked its faces and endings, and with D3 chose the arrangement, and but for a ferromagnet set the film's thinning and inner displacements and each slab's far face, which DFT holds as they are. r²SCAN+rVV10 in our DFT code (PAW, 480 eV, dipole correction) relaxed up to 6 Å on each side of the interface, and the same atoms of each slab alone, for up to three pairs of endings. The values are those of the pair with the highest work of separation less what its two cuts cost in the potential. Band edges are those of the unstrained bulk crystals in HSE06, plus any spin–orbit shift from r²SCAN in VASP, lined up by the atoms' potentials in each slab's middle, and followed to the interface along any field there.", "check_against_measurements": {"summary": "The valence offsets were compared with published measurements on 103 pairs, whatever face was measured, and the conduction offsets on 40, many of them derived from measured gaps. They were 0.91 and 0.93 eV off (root mean square). Half of the valence offsets were within 0.38 eV, but 19 missed by over 1 eV, and the worst by 3.9 eV. Sorted afterwards, those with a face that is said to be made neutral by a partly filled plane, or with a warning of a field, did no better than predicting no change, and those with a gap of over 6 eV were about 1.2 eV off. The work and the dipole are unchecked. About a fifth of the library was added after this comparison: most of its magnets, ordered alloys and semimetals, every crystal of over 24 atoms, and those with Pr, Nd or a noble gas.", "properties": {"valence offset": {"bar": "missed, with a mean error in a change of 0.92 eV, against a bar of 0.35 and 1.76 for predicting no change", "least_change_taken_as_resolved": "0.95 eV"}, "conduction offset": {"bar": "missed, with a mean error in a change of 0.70 eV, against a bar of 0.35 and 1.42 for predicting no change", "least_change_taken_as_resolved": "0.95 eV"}}}, "warnings": ["Nothing tests whether the two crystals would react, or whether this interface could be grown. Other faces, endings or oxygen contents can give very different values."], "substrate": {"formula": "ZrS2", "space_group": "P-3m1", "lattice_lengths_A": [3.678, 3.678, 5.856], "face": "(0001)", "cells_in_the_ending": 1, "outer_planes_before_relaxing": "S, Zr at 1.4 Å, S at 2.9 Å", "hse06_gap_eV": 1.67, "spin_orbit_coupling_included": true, "bare_ionisation_energy_eV": 6.84, "bare_electron_affinity_eV": 5.17}, "film": {"formula": "ZrS3", "space_group": "P2_1/m", "lattice_lengths_A": [5.143, 3.637, 9.022], "face": "(001)", "cells_in_the_ending": 1, "outer_planes_before_relaxing": "S₂, Zr at 1.6 Å, S at 2.5 Å", "hse06_gap_eV": 1.97, "spin_orbit_coupling_included": true, "bare_ionisation_energy_eV": 6.68, "bare_electron_affinity_eV": 4.71}, "fit": "6 cells of ZrS₃(001) on 10 of ZrS₂(0001), with [1-10] along [1-100], in 117.1 Å² and 264 atoms; the film is strained by +3.2% and +1.1% in the plane and −1.2% along its normal", "values": {"valence_offset_eV": 0.06, "conduction_offset_eV": 0.35, "work_of_separation_J_per_m2": 0.26, "shortest_distance_across_A": 3.38, "interface_dipole_eV": -0.1, "alignment": "between types I and II, as the two valence edges are nearly level"}, "standard_errors": {}, "definitions": {"valence_offset_eV": "The film's valence edge less the substrate's.", "conduction_offset_eV": "The film's conduction edge less the substrate's.", "work_of_separation_J_per_m2": "The energy to part the interface into two relaxed slabs, with the film still strained.", "shortest_distance_across_A": "The shortest distance between an atom of the substrate and one of the film.", "interface_dipole_eV": "How far joining raises the film's levels against the substrate's, from where a common vacuum level puts them."}, "search": ["the learned potential PET-MAD, with D3's dispersion, relaxed 32 placings, and has a work of separation of 0.28 J/m² for this one", "ZrS₂ ends, before relaxing and in one cell of its face, in S, Zr at 1.4 Å, S at 2.9 Å", "ZrS₃ ends, before relaxing and in one cell of its face, in S₂, Zr at 1.6 Å, S at 2.5 Å"], "other_endings": [], "bonding": "shortest distance across 3.38 Å (S–S, the film's atom first); contacts within 1.17 times their covalent radii and 0.7 Å of both atoms' shortest: none", "structure": {"cell_A": [[0.0, 6.37, 0.0], [-18.389, 0.0, 0.0], [0.0, 0.0, 60.48]], "symbols": "S Zr S S Zr S S Zr S S Zr S S Zr S S Zr S S Zr S S Zr S S Zr S S Zr S S Zr S S Zr S S Zr S S Zr S S Zr S S Zr S S Zr S S Zr S S Zr S S Zr S S Zr S S Zr S S Zr S S Zr S S Zr S S Zr S S Zr S S Zr S S Zr S S Zr S S Zr S S Zr S S Zr S S Zr S S Zr S S Zr S S Zr S S Zr S S Zr S S Zr S S S Zr S S Zr S S S S Zr S S Zr S S S S Zr S S Zr S S S S Zr S S Zr S S S S Zr S S Zr S S S S Zr S S Zr S S S S Zr S S Zr S S S S Zr S S Zr S S S S Zr S S Zr S S S S Zr S S Zr S S S S Zr S S Zr S S S S Zr S S Zr S S S S Zr S S Zr S S S S Zr S S Zr S S S S Zr S S Zr S S S S Zr S S Zr S S S S Zr S S Zr S S S S Zr S S Zr S S", "substrate_atoms": 120, "positions_from_the_learned_potential_A": [[-12.87, 1.05, 6.68], [-14.72, 6.36, 8.12], [-14.71, 2.12, 9.56], [-12.87, 1.06, 12.48], [-14.71, -0.0, 13.92], [-14.71, 2.12, 15.36], [-12.87, 1.06, 18.34], [-14.71, -0.0, 19.78], [-14.71, 2.12, 21.22], [-12.86, 1.07, 24.22], [-14.71, 6.37, 25.64], [-14.74, 2.13, 27.08], [-14.71, 4.24, 6.68], [-16.55, 3.17, 8.12], [-16.55, 5.3, 9.56], [-14.71, 4.25, 12.48], [-16.55, 3.19, 13.92], [-16.55, 5.31, 15.36], [-14.71, 4.25, 18.34], [-16.55, 3.19, 19.78], [-16.55, 5.31, 21.22], [-14.68, 4.25, 24.2], [-16.55, 3.18, 25.59], [-16.59, 5.31, 27.02], [-9.2, 1.05, 6.68], [-11.04, 6.36, 8.12], [-11.03, 2.12, 9.56], [-9.19, 1.06, 12.48], [-11.03, -0.0, 13.92], [-11.03, 2.12, 15.36], [-9.19, 1.06, 18.34], [-11.03, -0.0, 19.78], [-11.03, 2.12, 21.22], [-9.22, 1.08, 24.2], [-11.03, 0.0, 25.66], [-11.02, 2.14, 27.1], [-11.03, 4.24, 6.68], [-12.88, 3.17, 8.12], [-12.87, 5.3, 9.56], [-11.03, 4.25, 12.48], [-12.87, 3.19, 13.92], [-12.87, 5.31, 15.36], [-11.03, 4.25, 18.34], [-12.87, 3.19, 19.78], [-12.87, 5.31, 21.22], [-11.04, 4.26, 24.22], [-12.88, 3.18, 25.66], [-12.88, 5.31, 27.1], [-5.52, 1.05, 6.68], [-7.36, 6.36, 8.12], [-7.36, 2.12, 9.56], [-5.52, 1.06, 12.48], [-7.36, -0.0, 13.92], [-7.36, 2.12, 15.36], [-5.52, 1.06, 18.34], [-7.36, -0.0, 19.78], [-7.36, 2.12, 21.22], [-5.54, 1.07, 24.12], [-7.35, 0.01, 25.6], [-7.32, 2.14, 27.04], [-7.36, 4.24, 6.68], [-9.2, 3.17, 8.12], [-9.19, 5.3, 9.56], [-7.36, 4.25, 12.48], [-9.19, 3.19, 13.92], [-9.19, 5.31, 15.36], [-7.36, 4.25, 18.34], [-9.19, 3.19, 19.78], [-9.19, 5.31, 21.22], [-7.39, 4.26, 24.16], [-9.19, 3.19, 25.64], [-9.17, 5.33, 27.08], [-1.84, 1.05, 6.68], [-3.68, 6.36, 8.12], [-3.68, 2.12, 9.56], [-1.84, 1.06, 12.48], [-3.68, -0.0, 13.92], [-3.68, 2.12, 15.36], [-1.84, 1.06, 18.34], [-3.68, -0.0, 19.78], [-3.68, 2.12, 21.22], [-1.83, 1.06, 24.09], [-3.68, 0.01, 25.52], [-3.66, 2.14, 26.96], [-3.68, 4.24, 6.68], [-5.52, 3.17, 8.12], [-5.52, 5.3, 9.56], [-3.68, 4.25, 12.48], [-5.52, 3.19, 13.92], [-5.52, 5.31, 15.36], [-3.68, 4.25, 18.34], [-5.52, 3.19, 19.78], [-5.52, 5.31, 21.22], [-3.69, 4.26, 24.1], [-5.52, 3.2, 25.55], [-5.48, 5.33, 26.99], [-16.55, 1.05, 6.68], [-0.0, 6.36, 8.12], [-0.0, 2.12, 9.56], [-16.55, 1.06, 12.48], [0.0, 0.0, 13.92], [0.0, 2.12, 15.36], [-16.55, 1.06, 18.34], [0.0, 0.0, 19.78], [0.0, 2.12, 21.22], [-16.51, 1.06, 24.15], [-0.0, 6.37, 25.53], [-0.03, 2.12, 26.97], [-0.0, 4.24, 6.68], [-1.84, 3.17, 8.12], [-1.84, 5.3, 9.56], [0.0, 4.25, 12.48], [-1.84, 3.19, 13.92], [-1.84, 5.31, 15.36], [0.0, 4.25, 18.34], [-1.84, 3.19, 19.78], [-1.84, 5.31, 21.22], [-18.36, 4.24, 24.11], [-1.84, 3.19, 25.51], [-1.85, 5.31, 26.96], [-5.21, 0.59, 53.8], [-7.1, 3.15, 53.78], [-9.22, 2.94, 52.24], [-7.69, 0.81, 51.34], [-7.69, 4.0, 50.4], [-6.15, 1.88, 49.51], [-8.29, 1.67, 47.98], [-7.1, 6.35, 47.95], [-7.59, 3.87, 44.96], [-6.39, 2.18, 44.93], [-8.53, 1.98, 43.4], [-6.99, 6.22, 42.52], [-6.99, 3.04, 41.56], [-5.46, 0.91, 40.68], [-7.59, 0.71, 39.14], [-9.47, 3.26, 39.12], [-6.89, 2.91, 36.12], [-5.7, 1.22, 36.1], [-7.83, 1.01, 34.57], [-9.37, 3.13, 33.68], [-6.3, 2.07, 32.73], [-7.84, 4.2, 31.84], [-6.89, 6.1, 30.3], [-8.79, 2.29, 30.29], [-8.27, 4.84, 53.8], [-10.16, 1.02, 53.78], [-12.28, 0.81, 52.24], [-10.75, 5.06, 51.34], [-10.75, 1.88, 50.4], [-9.22, 6.12, 49.51], [-11.35, 5.91, 47.98], [-10.17, 4.23, 47.95], [-10.65, 1.75, 44.96], [-9.46, 0.06, 44.93], [-11.59, 6.22, 43.4], [-10.06, 4.1, 42.52], [-10.06, 0.91, 41.56], [-8.52, 5.16, 40.68], [-10.66, 4.95, 39.14], [-12.54, 1.14, 39.12], [-9.96, 0.78, 36.12], [-8.76, 5.47, 36.1], [-10.9, 5.26, 34.57], [-12.43, 1.01, 33.68], [-9.37, 6.32, 32.73], [-10.9, 2.07, 31.84], [-9.97, 3.98, 30.3], [-11.83, 0.17, 30.29], [-14.4, 0.59, 53.8], [-16.29, 3.15, 53.78], [-0.03, 2.94, 52.24], [-16.88, 0.81, 51.34], [-16.88, 4.0, 50.4], [-15.35, 1.88, 49.51], [-17.48, 1.67, 47.98], [-16.3, 6.35, 47.95], [-16.78, 3.87, 44.96], [-15.59, 2.18, 44.93], [-17.72, 1.98, 43.4], [-16.19, 6.22, 42.52], [-16.19, 3.04, 41.56], [-14.65, 0.91, 40.68], [-16.79, 0.71, 39.14], [-0.28, 3.26, 39.12], [-16.09, 2.91, 36.12], [-14.89, 1.22, 36.1], [-17.03, 1.01, 34.57], [-0.17, 3.14, 33.67], [-15.49, 2.08, 32.73], [-17.02, 4.21, 31.83], [-16.08, 6.13, 30.32], [-17.95, 2.29, 30.32], [-11.34, 2.72, 53.8], [-13.23, 5.27, 53.78], [-15.35, 5.06, 52.24], [-13.82, 2.94, 51.34], [-13.82, 6.12, 50.4], [-12.28, 4.0, 49.51], [-14.42, 3.79, 47.98], [-13.23, 2.1, 47.95], [-13.72, 5.99, 44.96], [-12.52, 4.31, 44.93], [-14.66, 4.1, 43.4], [-13.12, 1.98, 42.52], [-13.12, 5.16, 41.56], [-11.59, 3.04, 40.68], [-13.72, 2.83, 39.14], [-15.6, 5.39, 39.12], [-13.02, 5.03, 36.12], [-11.83, 3.35, 36.1], [-13.96, 3.14, 34.57], [-15.49, 5.26, 33.68], [-12.43, 4.2, 32.73], [-13.96, 6.32, 31.84], [-13.02, 1.86, 30.3], [-14.91, 4.43, 30.27], [-17.47, 4.84, 53.8], [-0.97, 1.02, 53.78], [-3.09, 0.81, 52.24], [-1.56, 5.06, 51.34], [-1.56, 1.88, 50.4], [-0.02, 6.12, 49.51], [-2.16, 5.91, 47.98], [-0.97, 4.23, 47.95], [-1.46, 1.75, 44.96], [-0.26, 0.06, 44.93], [-2.4, 6.22, 43.4], [-0.86, 4.1, 42.52], [-0.86, 0.91, 41.56], [-17.72, 5.16, 40.68], [-1.46, 4.95, 39.14], [-3.34, 1.14, 39.12], [-0.76, 0.78, 36.12], [-17.96, 5.47, 36.1], [-1.7, 5.26, 34.57], [-3.23, 1.01, 33.68], [-0.17, 6.32, 32.73], [-1.7, 2.08, 31.84], [-0.75, 3.97, 30.28], [-2.66, 0.19, 30.27], [-2.14, 2.72, 53.8], [-4.03, 5.27, 53.78], [-6.16, 5.06, 52.24], [-4.62, 2.94, 51.34], [-4.62, 6.12, 50.4], [-3.09, 4.0, 49.51], [-5.22, 3.79, 47.98], [-4.04, 2.1, 47.95], [-4.52, 5.99, 44.96], [-3.33, 4.31, 44.93], [-5.46, 4.1, 43.4], [-3.93, 1.98, 42.52], [-3.93, 5.16, 41.56], [-2.39, 3.04, 40.68], [-4.53, 2.83, 39.14], [-6.41, 5.39, 39.12], [-3.83, 5.03, 36.12], [-2.63, 3.35, 36.1], [-4.77, 3.14, 34.57], [-6.3, 5.26, 33.68], [-3.23, 4.2, 32.73], [-4.77, 6.31, 31.84], [-3.85, 1.87, 30.33], [-5.72, 4.4, 30.3]], "relaxed_positions_A": [[-12.87, 1.05, 6.68], [-14.72, 6.36, 8.12], [-14.71, 2.12, 9.56], [-12.87, 1.06, 12.48], [-14.71, 0.0, 13.92], [-14.71, 2.12, 15.36], [-12.87, 1.06, 18.34], [-14.71, 0.0, 19.78], [-14.71, 2.12, 21.22], [-12.85, 1.07, 24.23], [-14.71, 6.37, 25.64], [-14.74, 2.12, 27.08], [-14.71, 4.24, 6.68], [-16.55, 3.17, 8.12], [-16.55, 5.3, 9.56], [-14.71, 4.25, 12.48], [-16.55, 3.19, 13.92], [-16.55, 5.31, 15.36], [-14.71, 4.25, 18.34], [-16.55, 3.19, 19.78], [-16.55, 5.31, 21.22], [-14.68, 4.25, 24.2], [-16.55, 3.18, 25.59], [-16.58, 5.3, 27.03], [-9.2, 1.05, 6.68], [-11.04, 6.36, 8.12], [-11.03, 2.12, 9.56], [-9.19, 1.06, 12.48], [-11.03, 0.0, 13.92], [-11.03, 2.12, 15.36], [-9.19, 1.06, 18.34], [-11.03, 0.0, 19.78], [-11.03, 2.12, 21.22], [-9.21, 1.08, 24.21], [-11.03, 0.0, 25.68], [-11.02, 2.13, 27.12], [-11.03, 4.24, 6.68], [-12.88, 3.17, 8.12], [-12.87, 5.3, 9.56], [-11.03, 4.25, 12.48], [-12.87, 3.19, 13.92], [-12.87, 5.31, 15.36], [-11.03, 4.25, 18.34], [-12.87, 3.19, 19.78], [-12.87, 5.31, 21.22], [-11.04, 4.26, 24.23], [-12.87, 3.18, 25.68], [-12.89, 5.31, 27.11], [-5.52, 1.05, 6.68], [-7.36, 6.36, 8.12], [-7.36, 2.12, 9.56], [-5.52, 1.06, 12.48], [-7.36, 0.0, 13.92], [-7.36, 2.12, 15.36], [-5.52, 1.06, 18.34], [-7.36, 0.0, 19.78], [-7.36, 2.12, 21.22], [-5.54, 1.07, 24.13], [-7.35, 0.01, 25.62], [-7.31, 2.14, 27.06], [-7.36, 4.24, 6.68], [-9.2, 3.17, 8.12], [-9.19, 5.3, 9.56], [-7.36, 4.25, 12.48], [-9.19, 3.19, 13.92], [-9.19, 5.31, 15.36], [-7.36, 4.25, 18.34], [-9.19, 3.19, 19.78], [-9.19, 5.31, 21.22], [-7.38, 4.26, 24.17], [-9.19, 3.19, 25.66], [-9.16, 5.32, 27.1], [-1.84, 1.05, 6.68], [-3.68, 6.36, 8.12], [-3.68, 2.12, 9.56], [-1.84, 1.06, 12.48], [-3.68, 0.0, 13.92], [-3.68, 2.12, 15.36], [-1.84, 1.06, 18.34], [-3.68, 0.0, 19.78], [-3.68, 2.12, 21.22], [-1.83, 1.06, 24.1], [-3.67, 0.01, 25.53], [-3.66, 2.13, 26.98], [-3.68, 4.24, 6.68], [-5.52, 3.17, 8.12], [-5.52, 5.3, 9.56], [-3.68, 4.25, 12.48], [-5.52, 3.19, 13.92], [-5.52, 5.31, 15.36], [-3.68, 4.25, 18.34], [-5.52, 3.19, 19.78], [-5.52, 5.31, 21.22], [-3.69, 4.25, 24.1], [-5.51, 3.2, 25.57], [-5.48, 5.32, 27.0], [-16.55, 1.05, 6.68], [-0.0, 6.36, 8.12], [-0.0, 2.12, 9.56], [-16.55, 1.06, 12.48], [0.0, 0.0, 13.92], [0.0, 2.12, 15.36], [-16.55, 1.06, 18.34], [0.0, 0.0, 19.78], [0.0, 2.12, 21.22], [-16.51, 1.06, 24.15], [-0.0, 6.37, 25.55], [-0.02, 2.12, 26.99], [-0.0, 4.24, 6.68], [-1.84, 3.17, 8.12], [-1.84, 5.3, 9.56], [0.0, 4.25, 12.48], [-1.84, 3.19, 13.92], [-1.84, 5.31, 15.36], [0.0, 4.25, 18.34], [-1.84, 3.19, 19.78], [-1.84, 5.31, 21.22], [-18.36, 4.24, 24.11], [-1.84, 3.19, 25.53], [-1.84, 5.31, 26.97], [-5.21, 0.6, 53.8], [-7.1, 3.15, 53.78], [-9.22, 2.94, 52.24], [-7.69, 0.81, 51.34], [-7.69, 4.0, 50.4], [-6.15, 1.88, 49.51], [-8.29, 1.67, 47.98], [-7.1, 6.35, 47.95], [-7.59, 3.87, 44.96], [-6.39, 2.19, 44.93], [-8.53, 1.98, 43.4], [-6.99, 6.22, 42.52], [-6.99, 3.04, 41.56], [-5.46, 0.91, 40.68], [-7.59, 0.71, 39.14], [-9.47, 3.26, 39.12], [-6.89, 2.91, 36.12], [-5.7, 1.22, 36.1], [-7.83, 1.02, 34.57], [-9.36, 3.14, 33.69], [-6.3, 2.07, 32.73], [-7.84, 4.2, 31.84], [-6.89, 6.11, 30.29], [-8.79, 2.28, 30.3], [-8.27, 4.84, 53.8], [-10.16, 1.02, 53.78], [-12.28, 0.81, 52.24], [-10.75, 5.06, 51.34], [-10.75, 1.88, 50.4], [-9.22, 6.12, 49.51], [-11.35, 5.92, 47.98], [-10.17, 4.23, 47.95], [-10.65, 1.75, 44.96], [-9.46, 0.06, 44.93], [-11.59, 6.22, 43.4], [-10.06, 4.1, 42.52], [-10.06, 0.92, 41.56], [-8.52, 5.16, 40.68], [-10.66, 4.95, 39.14], [-12.54, 1.14, 39.12], [-9.96, 0.78, 36.12], [-8.76, 5.47, 36.1], [-10.9, 5.26, 34.57], [-12.43, 1.01, 33.69], [-9.37, 6.32, 32.73], [-10.9, 2.07, 31.85], [-9.97, 3.98, 30.31], [-11.83, 0.17, 30.31], [-14.4, 0.6, 53.8], [-16.29, 3.15, 53.78], [-0.03, 2.94, 52.24], [-16.88, 0.81, 51.34], [-16.88, 4.0, 50.4], [-15.35, 1.88, 49.51], [-17.48, 1.67, 47.98], [-16.3, 6.35, 47.95], [-16.78, 3.87, 44.96], [-15.59, 2.19, 44.93], [-17.72, 1.98, 43.4], [-16.19, 6.22, 42.52], [-16.19, 3.04, 41.56], [-14.65, 0.91, 40.68], [-16.79, 0.71, 39.14], [-0.28, 3.26, 39.12], [-16.09, 2.91, 36.12], [-14.89, 1.22, 36.1], [-17.03, 1.02, 34.57], [-0.17, 3.14, 33.69], [-15.49, 2.08, 32.73], [-17.02, 4.21, 31.85], [-16.08, 6.13, 30.32], [-17.95, 2.28, 30.34], [-11.34, 2.72, 53.8], [-13.23, 5.27, 53.78], [-15.35, 5.06, 52.24], [-13.82, 2.94, 51.34], [-13.82, 6.12, 50.4], [-12.28, 4.0, 49.51], [-14.42, 3.79, 47.98], [-13.23, 2.1, 47.95], [-13.72, 5.99, 44.96], [-12.52, 4.31, 44.93], [-14.66, 4.1, 43.4], [-13.12, 1.98, 42.52], [-13.12, 5.16, 41.56], [-11.59, 3.04, 40.68], [-13.72, 2.83, 39.14], [-15.6, 5.39, 39.12], [-13.02, 5.03, 36.12], [-11.83, 3.35, 36.1], [-13.96, 3.14, 34.57], [-15.49, 5.26, 33.69], [-12.43, 4.2, 32.72], [-13.95, 6.32, 31.85], [-13.01, 1.86, 30.3], [-14.91, 4.42, 30.28], [-17.47, 4.84, 53.8], [-0.97, 1.02, 53.78], [-3.09, 0.81, 52.24], [-1.56, 5.06, 51.34], [-1.56, 1.88, 50.4], [-0.02, 6.12, 49.51], [-2.16, 5.92, 47.98], [-0.97, 4.23, 47.95], [-1.46, 1.75, 44.96], [-0.26, 0.06, 44.93], [-2.4, 6.22, 43.4], [-0.86, 4.1, 42.52], [-0.86, 0.92, 41.56], [-17.72, 5.16, 40.68], [-1.46, 4.95, 39.14], [-3.34, 1.14, 39.12], [-0.76, 0.78, 36.12], [-17.96, 5.47, 36.1], [-1.7, 5.26, 34.57], [-3.23, 1.01, 33.69], [-0.17, 6.32, 32.72], [-1.7, 2.08, 31.85], [-0.75, 3.97, 30.28], [-2.66, 0.18, 30.28], [-2.14, 2.72, 53.8], [-4.03, 5.27, 53.78], [-6.16, 5.06, 52.24], [-4.62, 2.94, 51.34], [-4.62, 6.12, 50.4], [-3.09, 4.0, 49.51], [-5.22, 3.79, 47.98], [-4.04, 2.1, 47.95], [-4.52, 5.99, 44.96], [-3.33, 4.31, 44.93], [-5.46, 4.1, 43.4], [-3.93, 1.98, 42.52], [-3.93, 5.16, 41.56], [-2.39, 3.04, 40.68], [-4.53, 2.83, 39.14], [-6.41, 5.39, 39.12], [-3.83, 5.03, 36.12], [-2.63, 3.35, 36.1], [-4.77, 3.14, 34.57], [-6.3, 5.26, 33.69], [-3.23, 4.2, 32.72], [-4.77, 6.32, 31.85], [-3.84, 1.88, 30.34], [-5.72, 4.4, 30.31]], "largest_force_eV_per_A": 0.019}, "run_times": ["structure search with the learned potential PET-MAD and D3 (264 atoms): 349 s on 16 vCPUs (AMD EPYC).", "r²SCAN+rVV10 potentials and edges of a bulk crystal in our DFT code, 2 runs (3 to 8 atoms): 8 to 11 s each on 16 vCPUs (AMD EPYC, Intel Xeon).", "HSE06 band edges of a bulk crystal in our DFT code, 2 runs (3 to 8 atoms): 8 to 9 s each on 16 vCPUs (AMD EPYC).", "r²SCAN+rVV10 relaxation of a slab in our DFT code (264 atoms): 359 s on 60 vCPUs (AMD EPYC).", "r²SCAN+rVV10 single point of a slab in our DFT code (264 atoms): 318 s on 60 vCPUs (AMD EPYC).", "r²SCAN+rVV10 relaxation of a slab in our DFT code, 2 runs (120 to 144 atoms): 78 to 316 s each on 16 vCPUs (AMD EPYC, Intel Xeon).", "r²SCAN+rVV10 single point of a slab in our DFT code, 2 runs (120 to 144 atoms): 90 to 119 s each on 16 vCPUs (AMD EPYC, Intel Xeon)."]}